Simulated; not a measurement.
{"series": "Ordered monolayers: R–SO₃H → RSO₃* + H*; bare tetragonal SrTiO₃(001), TiO₂-ended; 3.30 molecules per nm²", "what_changes": "the tail", "about": "These values are gathered from the members' own records, and the series may have further members that aren't given here. A pair of members is compared in the methods that have both. The methods disagree on it if two put it in opposite orders, each by more than any stated margin, and it's otherwise too close to tell if one is within that margin. Signs are counted likewise. A percentage is null where the mean size is within the margin. Agreement between methods doesn't show that they're right.", "quantities": [{"quantity": "the energy of the equation, per molecule, in eV", "methods_and_checks": ["Plane-wave PAW DFT in VASP 6.6.1, at 0 K with no vibrations. rev-vdW-DF2 relaxed the structures, and r²SCAN+rVV10, optB88-vdW and BEEF-vdW are single points on those. These calculations missed our marks against measured monolayers, as their changes of work function are off by 69 to 87%, mostly too negative, and their energies are unchecked. A second, harder search of 55 random layers found a packing over 0.1 eV lower for 3 of them, by up to 0.3 eV (16%). It moved their changes of work function, which depend strongly on the packing, by about 0.14 eV (12%) on average, and by up to 1.6 eV."], "members": [{"member": "R = butyl", "rev-vdW-DF2": -2.99, "r²SCAN+rVV10": -3.32, "optB88-vdW": -3.29, "BEEF-vdW": -2.59}, {"member": "R = phenyl", "rev-vdW-DF2": -2.91, "r²SCAN+rVV10": -3.22, "optB88-vdW": -3.19, "BEEF-vdW": -2.6}, {"member": "R = octyl", "rev-vdW-DF2": -3.28, "r²SCAN+rVV10": -3.6, "optB88-vdW": -3.7, "BEEF-vdW": -2.85}, {"member": "R = dodecyl", "rev-vdW-DF2": -3.64, "r²SCAN+rVV10": -3.96, "optB88-vdW": -4.2, "BEEF-vdW": -3.11}, {"member": "R = octadecyl", "rev-vdW-DF2": -4.17, "r²SCAN+rVV10": -4.49, "optB88-vdW": -4.94, "BEEF-vdW": -3.56}], "agreement": {"margin": 0.1, "all methods": {"on_each_member's_sign": {"agree": 5, "disagree": 0}, "on_each_pair's_order": {"agree": 9, "disagree": 0, "too_close_to_tell": 1}}, "r²SCAN+rVV10 against rev-vdW-DF2": {"on_each_member's_sign": {"agree": 5, "disagree": 0}, "on_each_pair's_order": {"agree": 9, "disagree": 0, "too_close_to_tell": 1}, "mean_difference": -0.32, "mean_absolute_difference_as_percent_of_the_mean_size": 9.4, "mean_absolute_difference_in_changes_between_members_as_percent_of_their_mean_size": 1.3}, "optB88-vdW against rev-vdW-DF2": {"on_each_member's_sign": {"agree": 5, "disagree": 0}, "on_each_pair's_order": {"agree": 9, "disagree": 0, "too_close_to_tell": 1}, "mean_difference": -0.466, "mean_absolute_difference_as_percent_of_the_mean_size": 13.7, "mean_absolute_difference_in_changes_between_members_as_percent_of_their_mean_size": 39.1}, "BEEF-vdW against rev-vdW-DF2": {"on_each_member's_sign": {"agree": 5, "disagree": 0}, "on_each_pair's_order": {"agree": 9, "disagree": 0, "too_close_to_tell": 1}, "mean_difference": 0.456, "mean_absolute_difference_as_percent_of_the_mean_size": 13.4, "mean_absolute_difference_in_changes_between_members_as_percent_of_their_mean_size": 23.0}}}, {"quantity": "the change of work function, in eV", "methods_and_checks": ["Plane-wave PAW DFT in VASP 6.6.1, at 0 K with no vibrations. rev-vdW-DF2 relaxed the structures, and r²SCAN+rVV10, optB88-vdW and BEEF-vdW are single points on those. These calculations missed our marks against measured monolayers, as their changes of work function are off by 69 to 87%, mostly too negative, and their energies are unchecked. A second, harder search of 55 random layers found a packing over 0.1 eV lower for 3 of them, by up to 0.3 eV (16%). It moved their changes of work function, which depend strongly on the packing, by about 0.14 eV (12%) on average, and by up to 1.6 eV."], "members": [{"member": "R = butyl", "rev-vdW-DF2": 0.56, "r²SCAN+rVV10": 0.67, "optB88-vdW": 0.58, "BEEF-vdW": 0.64}, {"member": "R = phenyl", "rev-vdW-DF2": -1.07, "r²SCAN+rVV10": -1.0, "optB88-vdW": -1.07, "BEEF-vdW": -0.97}, {"member": "R = octyl", "rev-vdW-DF2": -1.15, "r²SCAN+rVV10": -1.09, "optB88-vdW": -1.15, "BEEF-vdW": -1.06}, {"member": "R = dodecyl", "rev-vdW-DF2": -1.12, "r²SCAN+rVV10": -1.06, "optB88-vdW": -1.12, "BEEF-vdW": -1.03}, {"member": "R = octadecyl", "rev-vdW-DF2": -1.17, "r²SCAN+rVV10": -1.11, "optB88-vdW": -1.16, "BEEF-vdW": -1.07}], "agreement": {"margin": 0.3, "all methods": {"on_each_member's_sign": {"agree": 5, "disagree": 0}, "on_each_pair's_order": {"agree": 4, "disagree": 0, "too_close_to_tell": 6}}, "r²SCAN+rVV10 against rev-vdW-DF2": {"on_each_member's_sign": {"agree": 5, "disagree": 0}, "on_each_pair's_order": {"agree": 4, "disagree": 0, "too_close_to_tell": 6}, "mean_difference": 0.072, "mean_absolute_difference_as_percent_of_the_mean_size": 7.1, "mean_absolute_difference_in_changes_between_members_as_percent_of_their_mean_size": 3.1}, "optB88-vdW against rev-vdW-DF2": {"on_each_member's_sign": {"agree": 5, "disagree": 0}, "on_each_pair's_order": {"agree": 4, "disagree": 0, "too_close_to_tell": 6}, "mean_difference": 0.006, "mean_absolute_difference_as_percent_of_the_mean_size": 0.6, "mean_absolute_difference_in_changes_between_members_as_percent_of_their_mean_size": 1.4}, "BEEF-vdW against rev-vdW-DF2": {"on_each_member's_sign": {"agree": 5, "disagree": 0}, "on_each_pair's_order": {"agree": 4, "disagree": 0, "too_close_to_tell": 6}, "mean_difference": 0.092, "mean_absolute_difference_as_percent_of_the_mean_size": 9.1, "mean_absolute_difference_in_changes_between_members_as_percent_of_their_mean_size": 1.4}}}]}